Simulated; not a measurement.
{"series": "Selective deposition: AlCl₃ [aluminium trichloride] on a layer of SiMe₃(NMe₂) [(dimethylamino)trimethylsilane] on each surface", "what_changes": "the surface", "about": "These values are gathered from the members' own records, and the series may have further members that aren't given here. A pair of members is compared in the methods that have both. The methods disagree on it if two put it in opposite orders, each by more than any stated margin, and it's otherwise too close to tell if one is within that margin. Signs are counted likewise. A percentage is null where the mean size is within the margin. Agreement between methods doesn't show that they're right.", "quantities": [{"quantity": "the whole precursor's adsorption energy on the full layer, in eV", "methods_and_checks": ["Plane-wave PAW DFT on slabs in the DFT code. Learned potentials proposed the structures, r²SCAN+rVV10 converged them, and any other method is a single point on those. Energies have no zero-point terms. Each member has the fastest of its searched reactions, by transition-state theory at 250 °C and 10 Pa, so the sort can change along the series. A product can fall back until its by-product leaves, or until a further step uses it up, which is assumed to take a second. An H atom that splits off an arriving molecule on a metal is assumed not to return. The layer is one packing in a small periodic cell, on an ideal slab, and a missing molecule repeats in every cell. A real layer has a range of gaps, and boundaries and dirt, and can spread aside to make room. A co-reactant can also change it, as by hydrolysing a silane's remaining ligands. So these numbers don't say whether a real film grows. No barrier in a layer has been checked against a measurement. Forty cases on layers were searched again, from another seed and with twice the effort. In r²SCAN+rVV10, 76 bound states moved by 0.06 eV on average (5% of the binding), and three were lower by 0.2 to 0.9 eV. 126 reactions' tops moved by 0.15 eV (13% of their mean distance from the gas's level): 12 were lower by 0.2 to 1.3 eV, and 14 higher by 0.2 to 1.0. So the fastest rate at 250 °C moved over a hundredfold on 17 of 75 faces. Both searches share their potentials and their rules for sites, and can miss the same path. These are calculated steps on ideal slabs, and no forecast of whether or where a film grows, even where the methods agree. A rule that we built on such steps called 22 of 50 published cases of selective deposition rightly (44%), where always saying “no selectivity” gets 25."], "members": [{"member": "amorphous SiO₂ with 4.1 OH per nm²", "r²SCAN+rVV10": -0.84, "rev-vdW-DF2": -0.71, "optB88-vdW": -0.89, "HSE06-D3(BJ)": -0.96, "ωB97M-V": -0.87}, {"member": "bare Mo(110)", "r²SCAN+rVV10": -2.28, "rev-vdW-DF2": -1.99, "optB88-vdW": -2.01}, {"member": "bare Ru(0001)", "r²SCAN+rVV10": -1.46, "rev-vdW-DF2": -1.29, "optB88-vdW": -1.48}, {"member": "bare W(110)", "r²SCAN+rVV10": -1.4, "rev-vdW-DF2": -1.26, "optB88-vdW": -1.53}, {"member": "methylated amorphous SiO₂ (a model of SiOCH), with 2.8 Si–CH₃ and 1.4 OH per nm²", "r²SCAN+rVV10": -1.21, "rev-vdW-DF2": -1.04, "optB88-vdW": -1.21, "HSE06-D3(BJ)": -1.24, "ωB97M-V": -1.26}], "agreement": {"margin": 0.1, "all methods": {"on_each_member's_sign": {"agree": 5, "disagree": 0}, "on_each_pair's_order": {"agree": 9, "disagree": 0, "too_close_to_tell": 1}}, "rev-vdW-DF2 against r²SCAN+rVV10": {"on_each_member's_sign": {"agree": 5, "disagree": 0}, "on_each_pair's_order": {"agree": 9, "disagree": 0, "too_close_to_tell": 1}, "mean_difference": 0.18, "mean_absolute_difference_as_percent_of_the_mean_size": 12.5, "mean_absolute_difference_in_changes_between_members_as_percent_of_their_mean_size": 11.2}, "optB88-vdW against r²SCAN+rVV10": {"on_each_member's_sign": {"agree": 5, "disagree": 0}, "on_each_pair's_order": {"agree": 9, "disagree": 0, "too_close_to_tell": 1}, "mean_difference": 0.014, "mean_absolute_difference_as_percent_of_the_mean_size": 6.5, "mean_absolute_difference_in_changes_between_members_as_percent_of_their_mean_size": 27.2}, "HSE06-D3(BJ) against r²SCAN+rVV10": {"on_each_member's_sign": {"agree": 2, "disagree": 0}, "on_each_pair's_order": {"agree": 1, "disagree": 0}, "mean_difference": -0.075, "mean_absolute_difference_as_percent_of_the_mean_size": 7.3, "mean_absolute_difference_in_changes_between_members_as_percent_of_their_mean_size": 24.3}, "ωB97M-V against r²SCAN+rVV10": {"on_each_member's_sign": {"agree": 2, "disagree": 0}, "on_each_pair's_order": {"agree": 1, "disagree": 0}, "mean_difference": -0.04, "mean_absolute_difference_as_percent_of_the_mean_size": 3.9, "mean_absolute_difference_in_changes_between_members_as_percent_of_their_mean_size": 5.4}}}, {"quantity": "the energy of the fastest reaction's top on the full layer, from the reactants, in eV", "methods_and_checks": ["Plane-wave PAW DFT on slabs in the DFT code. Learned potentials proposed the structures, r²SCAN+rVV10 converged them, and any other method is a single point on those. Energies have no zero-point terms. Each member has the fastest of its searched reactions, by transition-state theory at 250 °C and 10 Pa, so the sort can change along the series. A product can fall back until its by-product leaves, or until a further step uses it up, which is assumed to take a second. An H atom that splits off an arriving molecule on a metal is assumed not to return. The layer is one packing in a small periodic cell, on an ideal slab, and a missing molecule repeats in every cell. A real layer has a range of gaps, and boundaries and dirt, and can spread aside to make room. A co-reactant can also change it, as by hydrolysing a silane's remaining ligands. So these numbers don't say whether a real film grows. No barrier in a layer has been checked against a measurement. Forty cases on layers were searched again, from another seed and with twice the effort. In r²SCAN+rVV10, 76 bound states moved by 0.06 eV on average (5% of the binding), and three were lower by 0.2 to 0.9 eV. 126 reactions' tops moved by 0.15 eV (13% of their mean distance from the gas's level): 12 were lower by 0.2 to 1.3 eV, and 14 higher by 0.2 to 1.0. So the fastest rate at 250 °C moved over a hundredfold on 17 of 75 faces. Both searches share their potentials and their rules for sites, and can miss the same path. These are calculated steps on ideal slabs, and no forecast of whether or where a film grows, even where the methods agree. A rule that we built on such steps called 22 of 50 published cases of selective deposition rightly (44%), where always saying “no selectivity” gets 25."], "members": [{"member": "amorphous SiO₂ with 4.1 OH per nm²", "note": "O–[C₃H₉Si]* + AlCl₃ → O–AlCl₂* + [C₃H₉Si]Cl, where the inhibitor's group is in square brackets.", "r²SCAN+rVV10": 0.24, "rev-vdW-DF2": 0.42, "optB88-vdW": 0.18, "HSE06-D3(BJ)": 0.28, "ωB97M-V": 0.12}, {"member": "bare Mo(110)", "note": "AlCl₃ → AlCl₂* + Cl*, where the product has changes beyond this equation (1 more Cl parted from the Al). Somewhere on its path inhibitors have moved across the face, with no barrier calculated for that. Somewhere on its path other bonds changed too, or an inhibitor was pushed up.", "r²SCAN+rVV10": -2.4, "rev-vdW-DF2": -2.13, "optB88-vdW": -2.16}, {"member": "bare Ru(0001)", "note": "AlCl₃ → AlCl₂* + Cl*. Its top is a constrained structure, and no saddle. Somewhere on its path inhibitors have moved across the face, with no barrier calculated for that.", "rev-vdW-DF2": 0.35, "optB88-vdW": 0.02}, {"member": "bare W(110)", "note": "AlCl₃ → AlCl₂* + Cl*, where the product has changes beyond this equation (1 more Cl parted from the Al). Its top is a constrained structure, and no saddle. Somewhere on its path inhibitors have moved across the face, with no barrier calculated for that. Somewhere on its path other bonds changed too, or an inhibitor was pushed up.", "r²SCAN+rVV10": -0.68, "rev-vdW-DF2": -0.65, "optB88-vdW": -0.94}, {"member": "methylated amorphous SiO₂ (a model of SiOCH), with 2.8 Si–CH₃ and 1.4 OH per nm²", "note": "O–[C₃H₉Si]* + AlCl₃ → O–AlCl₂* + [C₃H₉Si]Cl, where the inhibitor's group is in square brackets.", "rev-vdW-DF2": 0.21, "optB88-vdW": 0.03, "HSE06-D3(BJ)": 0.12, "ωB97M-V": 0.04}]}, {"quantity": "the whole precursor's adsorption energy on the layer with one molecule missing, in eV", "methods_and_checks": ["Plane-wave PAW DFT on slabs in the DFT code. Learned potentials proposed the structures, r²SCAN+rVV10 converged them, and any other method is a single point on those. Energies have no zero-point terms. Each member has the fastest of its searched reactions, by transition-state theory at 250 °C and 10 Pa, so the sort can change along the series. A product can fall back until its by-product leaves, or until a further step uses it up, which is assumed to take a second. An H atom that splits off an arriving molecule on a metal is assumed not to return. The layer is one packing in a small periodic cell, on an ideal slab, and a missing molecule repeats in every cell. A real layer has a range of gaps, and boundaries and dirt, and can spread aside to make room. A co-reactant can also change it, as by hydrolysing a silane's remaining ligands. So these numbers don't say whether a real film grows. No barrier in a layer has been checked against a measurement. Forty cases on layers were searched again, from another seed and with twice the effort. In r²SCAN+rVV10, 76 bound states moved by 0.06 eV on average (5% of the binding), and three were lower by 0.2 to 0.9 eV. 126 reactions' tops moved by 0.15 eV (13% of their mean distance from the gas's level): 12 were lower by 0.2 to 1.3 eV, and 14 higher by 0.2 to 1.0. So the fastest rate at 250 °C moved over a hundredfold on 17 of 75 faces. Both searches share their potentials and their rules for sites, and can miss the same path. These are calculated steps on ideal slabs, and no forecast of whether or where a film grows, even where the methods agree. A rule that we built on such steps called 22 of 50 published cases of selective deposition rightly (44%), where always saying “no selectivity” gets 25."], "members": [{"member": "amorphous SiO₂ with 4.1 OH per nm²", "r²SCAN+rVV10": -1.5, "rev-vdW-DF2": -1.29, "optB88-vdW": -1.48, "HSE06-D3(BJ)": -1.53, "ωB97M-V": -1.5}, {"member": "bare Mo(110)", "r²SCAN+rVV10": -3.14, "rev-vdW-DF2": -2.89, "optB88-vdW": -2.92}, {"member": "bare Ru(0001)", "r²SCAN+rVV10": -2.95, "rev-vdW-DF2": -2.6, "optB88-vdW": -2.62}, {"member": "bare W(110)", "r²SCAN+rVV10": -3.12, "rev-vdW-DF2": -2.86, "optB88-vdW": -2.9}], "agreement": {"margin": 0.1, "all methods": {"on_each_member's_sign": {"agree": 4, "disagree": 0}, "on_each_pair's_order": {"agree": 5, "disagree": 0, "too_close_to_tell": 1}}, "rev-vdW-DF2 against r²SCAN+rVV10": {"on_each_member's_sign": {"agree": 4, "disagree": 0}, "on_each_pair's_order": {"agree": 5, "disagree": 0, "too_close_to_tell": 1}, "mean_difference": 0.268, "mean_absolute_difference_as_percent_of_the_mean_size": 10.0, "mean_absolute_difference_in_changes_between_members_as_percent_of_their_mean_size": 8.4}, "optB88-vdW against r²SCAN+rVV10": {"on_each_member's_sign": {"agree": 4, "disagree": 0}, "on_each_pair's_order": {"agree": 5, "disagree": 0, "too_close_to_tell": 1}, "mean_difference": 0.198, "mean_absolute_difference_as_percent_of_the_mean_size": 7.4, "mean_absolute_difference_in_changes_between_members_as_percent_of_their_mean_size": 18.3}}}]}